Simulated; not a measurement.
{"subject": "Segregation of C to the Σ7 (321)[-111] symmetric tilt boundary of W (bcc)", "series": ["Guests at the Σ7 (321)[-111] symmetric tilt boundary of W (bcc), in which the guest changes", "C at the grain boundaries of W (bcc), in which the boundary changes", "C at the Σ7 (321)[-111] symmetric tilt boundary of bcc metals, in which the host changes"], "method": "Plane-wave PAW r²SCAN, at a cutoff of 390 eV, with no spin–orbit coupling, zero-point energy or entropy. The periodic cell has 150 sites and one guest for every 0.94 nm² of the boundary, 9.4 Å from its images. Its size is fixed, and its second boundary, whose atoms are held, is 13.0 Å away. The learned potential PET-MAD proposed forms at the boundary from 66 starts. r²SCAN relaxed 7 of those forms, mostly the likeliest to be lowest. The perfect crystal, in a cell of 128 sites, was searched likewise. The starts had the guest both on sites and in holes, and an atom that it replaces goes to the perfect crystal. A guest beside a vacancy wasn't tried, and a large one may lie lower there. Relaxations ran to 0.015 eV/Å, looser than the program's default, on 4 k-points with a Gaussian smearing of 0.25 eV. Each energy is a single point on 26 k-points, at a smearing of 0.15 eV, with a search for lower electronic states, extrapolated to no smearing. In those the program solves a few k-points and interpolates to the rest, which isn't its default, and the search's trials take a coarser mesh. The other cells' meshes are about as dense. The other methods are such single points on r²SCAN's lowest structures, scaled to their own volume of W: PBEsol (390 eV, lengths × 0.9952) and RPBE (390 eV, lengths × 1.0091). Neighbours are an element's atoms up to 1.25 times as far as its nearest. A segregation energy is a form's energy less that of the guest's lowest form in the perfect crystal, so a negative one means that the boundary binds it. Whether the guest would dissolve or precipitate isn't tested.", "known_errors": "In our tests on 14 cases in metals, twice the area moved the lowest segregation energy by 0.04 eV on average (6% of the mean size, and at most 0.20 eV), and the change in the work of separation by 0.05 eV on average (5% of the mean size, and at most 0.39 eV). Harder searches on other potentials found a form over 0.05 eV lower, in the bulk or at the boundary, in none of 40 random cases, and on the faces in 1 of 40.", "lab_check": "This sort missed its lab check, of segregation energies in metals. Differences between guests' enthalpies in one metal were off by 0.43 eV, or 139% of their measured size. The median of three of our higher-energy boundaries stood for a polycrystal. Ours is the lowest site's energy at 0 K, while a measurement is made hot, and averages over many sites.", "clean_boundary": {"method": "r²SCAN", "crystal": "bcc", "sigma": 7, "disorientation_deg": 38.21, "energy_J_m2": 2.531, "excess_volume_A": 0.29, "work_of_separation_J_m2": 5.1, "roomiest_hole_radius_A": 2.1, "roomiest_hole_radius_in_the_bulk_A": 1.77, "repeat_in_coincidence_cells": 1, "found_by": "A search of 3,081 trials on interatomic potentials, ranked by the learned PET-MAD, varied the grains' slide, the boundary's number of atoms and its repeat, at the crystal's composition. r²SCAN relaxed the lowest candidates, and this is the lowest of those that ended soundly, or the simplest that ties with it."}, "in_the_perfect_crystal": [{"form": "interstitial", "r²SCAN": {"nearest_site_of_the_clean_cell_A": 1.58, "guest_to_neighbours_A": {"W": [1.93, 1.93, 2.2, 2.2, 2.2, 2.2]}, "guest_Voronoi_volume_A3": 9.3, "largest_move_of_the_host_A": 0.35, "guest_Bader_charge_e": -1.72}}, {"form": "in place of W", "r²SCAN": {"site_without_the_guest": {"neighbours": "14 W at a mean 2.92 Å", "Voronoi_volume_A3": 15.9}, "guest_off_that_site_A": 1.31, "guest_to_neighbours_A": {"W": [2.12, 2.14, 2.14, 2.14, 2.14]}, "guest_Voronoi_volume_A3": 13.2, "largest_move_of_the_host_A": 0.26, "guest_Bader_charge_e": -1.48, "above_the_lowest_eV": 1.44}}], "at_the_boundary": [{"form": "interstitial, 0.5 Å from the plane", "such_places_per_nm2": 5.32, "r²SCAN": {"nearest_site_of_the_clean_cell_A": 1.94, "guest_to_neighbours_A": {"W": [2.08, 2.11, 2.32, 2.38, 2.47, 2.47, 2.58]}, "guest_Voronoi_volume_A3": 11.9, "largest_move_of_the_host_A": 0.16, "guest_Bader_charge_e": -1.52, "segregation_energy_eV": -2.29}}, {"form": "interstitial, 0.7 Å from the plane", "such_places_per_nm2": 5.32, "r²SCAN": {"nearest_site_of_the_clean_cell_A": 1.89, "guest_to_neighbours_A": {"W": [2.06, 2.08, 2.09, 2.09, 2.18, 2.19]}, "guest_Voronoi_volume_A3": 9.6, "largest_move_of_the_host_A": 0.18, "guest_Bader_charge_e": -1.74, "segregation_energy_eV": -2.1}}, {"form": "interstitial, 2.2 Å from the plane", "such_places_per_nm2": 5.32, "r²SCAN": {"nearest_site_of_the_clean_cell_A": 1.37, "guest_to_neighbours_A": {"W": [2.04, 2.07, 2.16, 2.21, 2.24, 2.26]}, "guest_Voronoi_volume_A3": 10.3, "largest_move_of_the_host_A": 0.71, "guest_Bader_charge_e": -1.67, "segregation_energy_eV": -1.97}}, {"form": "interstitial, 0.6 Å from the plane", "such_places_per_nm2": 5.32, "r²SCAN": {"nearest_site_of_the_clean_cell_A": 1.89, "guest_to_neighbours_A": {"W": [2.05, 2.07, 2.08, 2.12, 2.47]}, "guest_Voronoi_volume_A3": 11.7, "largest_move_of_the_host_A": 0.17, "guest_Bader_charge_e": -1.51, "segregation_energy_eV": -1.94}}, {"form": "interstitial, 1.9 Å from the plane", "such_places_per_nm2": 5.32, "r²SCAN": {"nearest_site_of_the_clean_cell_A": 1.5, "guest_to_neighbours_A": {"W": [2.08, 2.09, 2.16, 2.18, 2.19, 2.24]}, "guest_Voronoi_volume_A3": 10.5, "largest_move_of_the_host_A": 0.9, "guest_Bader_charge_e": -1.65, "segregation_energy_eV": -1.75}}, {"form": "interstitial, 0.9 Å from the plane", "such_places_per_nm2": 5.32, "r²SCAN": {"nearest_site_of_the_clean_cell_A": 1.52, "guest_to_neighbours_A": {"W": [2.02, 2.06, 2.13, 2.21, 2.4, 2.42]}, "guest_Voronoi_volume_A3": 11.0, "largest_move_of_the_host_A": 1.03, "guest_Bader_charge_e": -1.57, "segregation_energy_eV": -1.67}}], "lowest_form": {"segregation_energy_eV": {"r²SCAN": -2.29, "PBEsol": -2.25, "RPBE": -2.02}, "agreement": "The methods agree on the sign. In r²SCAN, PBEsol and RPBE the boundary binds the guest. They span 0.27 eV, or 12% of the largest."}, "cohesion": {"method": "The cell is parted at the weakest cut that was found for the clean boundary (others may be as weak) by 13 Å of vacuum, with a dipole correction, and relaxed. The change in the work of separation is the guest's energy on the faces less that in its lowest form at the boundary (Rice and Wang's measure), so a positive one strengthens it and a negative one embrittles it. This is ideal brittle parting, with no plasticity, and it matters only as far as the guest gathers there. r²SCAN relaxed 3 of the potential's forms on the faces.", "lab_check": "This sort passed its lab check, of the sign of a guest's effect on cohesion in metals. Most of those measurements are loose, and the size of the change is unchecked.", "with_the_guest_in_its_lowest_form_on_or_just_under_either_face": {"form": "added, in the outermost plane of a face", "r²SCAN": {"guest_to_neighbours_A": {"W": [2.1, 2.13, 2.13, 2.16]}, "largest_move_of_the_host_A": 0.24, "guest_Bader_charge_e": -1.38, "change_in_work_function_eV": 0.07, "segregation_energy_eV": -2.18}, "change_in_work_of_separation_eV_per_guest": {"r²SCAN": 0.12, "PBEsol": 0.2, "RPBE": 0.04}, "at_this_coverage": {"r²SCAN": {"J_m2": 0.02, "percent_of_the_clean_work": 0.4}}, "agreement": "In r²SCAN and PBEsol it raises the work of separation of the boundary. In RPBE the value is within 0.05 eV of zero. They span 0.16 eV, or 80% of the largest."}, "with_the_guest_left_where_that_cut_finds_it": "the same form"}, "structure": {"about": "The lowest form at the boundary, relaxed in r²SCAN, in Å, from the guest outwards. The boundary is normal to z.", "cell": [[7.318, 6.846, 0.0], [-6.404, 6.846, 0.0], [0.0, 0.0, 25.992]], "atoms": "C 0.00 0.00 0.00; W -1.04 -0.41 1.76; W 0.92 -0.37 -1.87; W -0.03 -2.32 -0.12; W -0.15 2.04 -1.22; W 1.77 -0.46 1.66; W 0.79 2.04 1.14; W -1.89 -0.38 -1.71; W -1.97 2.10 1.16; W 2.61 2.07 -1.23; W 2.71 -2.40 -0.14; W -2.81 -2.41 -0.09; W -2.91 2.06 -1.20; W -0.12 -2.79 2.70; W -0.11 1.56 3.57; W -1.00 -2.76 -2.73; W 3.61 -0.37 -1.77; W -1.03 1.59 -3.62; W -3.75 -0.42 1.67; W 3.54 2.07 1.14; W 1.75 -2.79 -2.73; W 1.72 1.60 -3.63; W -0.11 -0.84 -4.40; W 0.81 -0.86 4.34; W -0.96 4.43 -0.12; W 2.63 1.56 3.55; W 2.65 -2.80 2.70; W 1.77 4.42 -0.11; W 4.50 -0.44 1.65; W -2.86 -2.80 2.71; W -2.86 1.56 3.58; W -1.94 -0.86 4.37; W -1.01 4.04 2.69; W -4.63 -0.38 -1.74; W 0.82 4.08 -2.73; W -1.03 -4.74 1.15; W 0.75 -4.79 -1.20; W 1.72 4.04 2.68; W 1.71 -4.74 1.15; W 2.65 -0.84 -4.41; W -1.91 4.07 -2.73; W -2.85 -0.83 -4.38; W -1.98 -4.78 -1.20; W -3.75 -2.76 -2.72; W -3.77 1.58 -3.61; W 3.57 -0.86 4.32; W 4.47 1.59 -3.62; W -1.01 1.09 6.07; W 0.80 -3.28 -5.27; W -1.01 -3.31 5.22; W 0.80 1.11 -6.13; W 0.82 3.54 5.22; W -0.11 3.57 -5.27; W -0.11 -5.26 -3.61; W 1.74 1.09 6.06; W 1.74 -3.30 5.22; W 0.80 -5.28 3.56; W -4.68 -0.86 4.33; W -1.94 -3.28 -5.26; W -1.95 1.11 -6.13; W -1.92 3.54 5.22; W 6.34 -0.38 -1.75; W 5.38 1.56 3.55; W 0.84 6.42 1.65; W 2.63 3.57 -5.27; W -2.86 3.57 -5.27; W 5.39 -0.84 -4.39; W -0.09 -1.34 6.89; W -1.04 -1.33 -6.95; W -5.59 -0.84 -4.38; W 3.54 1.11 -6.13; W -3.76 1.09 6.07; W -3.76 -3.31 5.22; W 1.71 -1.33 -6.95; W -0.10 5.99 4.31; W 2.66 -1.34 6.88; W -2.84 -1.34 6.89; W 4.48 1.09 6.06; W -4.69 1.11 -6.13; W -3.78 -1.32 -6.94; W -0.09 3.05 7.74; W -0.09 -5.76 6.06; W 4.45 -1.33 -6.95; W -1.04 3.06 -7.79; W -1.03 -5.74 -6.13; W 1.70 3.07 -7.79; W 0.82 -3.80 7.74; W -0.13 -3.78 -7.79; W 0.82 0.61 8.62; W -0.13 0.61 -8.69; W 2.65 3.05 7.74; W -2.84 3.05 7.74; W -1.92 -3.80 7.74; W 5.40 -1.34 6.88; W -1.92 0.61 8.62; W 0.79 5.52 -6.94; W -5.58 -1.34 6.88; W 2.61 -3.78 -7.79; W 2.61 0.61 -8.69; W -2.87 -3.78 -7.79; W -2.88 0.61 -8.68; W 3.57 0.61 8.62; W -0.99 -1.81 9.39; W 0.79 -1.80 -9.45; W 1.75 -1.81 9.39; W -1.95 -1.80 -9.45; W -4.67 0.61 8.62; W 5.36 0.61 -8.69; W 3.54 -1.80 -9.45; W -3.74 -1.82 9.40; W -5.62 0.61 -8.68; W 4.50 -1.81 9.39; W -1.01 2.55 10.28; W 0.78 2.55 -10.31; W -1.01 -6.24 8.62; W 0.84 5.03 9.39; W -4.70 -1.80 -9.45; W -0.12 5.05 -9.45; W 1.73 2.55 10.28; W -1.96 2.55 -10.31; W -0.10 -4.29 10.28; W 3.53 2.55 -10.31; W -1.05 -4.29 -10.31; W -3.76 2.55 10.28; W -0.12 0.16 11.25; W 1.70 -4.30 -10.31; W -1.09 0.18 -11.36; W 1.65 0.18 -11.36; W -2.84 -4.29 10.28; W 2.62 0.16 11.25; W -2.87 0.16 11.25; W -3.83 0.18 -11.36; W 0.88 -2.27 11.80; W -0.11 -2.34 -11.85; W -1.86 -2.27 11.80; W 4.40 0.18 -11.36; W 2.63 -2.34 -11.85; W -2.86 -2.34 -11.85; W 5.37 0.16 11.25; W 3.63 -2.27 11.80; W -5.61 0.16 11.25; W -0.03 4.58 11.80; W -1.03 4.51 -11.85; W 1.72 4.51 -11.85; W -4.60 -2.27 11.80; W 0.78 2.18 12.87; W -6.58 0.18 -11.36; W -1.96 2.18 12.87; W 3.53 2.18 12.87; W -1.05 -4.67 12.87; W 1.70 -4.67 12.87"}, "run_times": ["relaxations with the learned potential PET-MAD, which propose the guest's sites, 3 runs (128 to 150 atoms): 58 to 226 s each on 16 vCPUs (AMD EPYC, Intel Xeon).", "r²SCAN relaxation, 16 runs (128 to 151 atoms): 101 to 845 s each on 8 vCPUs (AMD EPYC).", "r²SCAN single point, with a search for lower electronic states, in the DFT code, 2 runs (128 to 150 atoms): 259 to 1,472 s each on 16 vCPUs (AMD EPYC).", "r²SCAN single point, with a search for lower electronic states, in the DFT code, 10 runs (128 to 151 atoms): 32 to 140 s each on one H200.", "PBEsol stresses of the perfect crystal, for its lattice, in the DFT code (1 atoms): 4 s on 16 vCPUs (AMD EPYC).", "PBEsol single point, with a search for lower electronic states, in the DFT code, 3 runs (129 to 151 atoms): 13 to 27 s each on one H100.", "PBEsol single point, with a search for lower electronic states, in the DFT code, 3 runs (128 to 151 atoms): 15 to 37 s each on one H200.", "RPBE stresses of the perfect crystal, for its lattice, in the DFT code (1 atoms): 5 s on 16 vCPUs (AMD EPYC).", "RPBE single point, with a search for lower electronic states, in the DFT code, 6 runs (128 to 151 atoms): 14 to 34 s each on one H200.", "r²SCAN single point, with a search for lower electronic states, in the DFT code (151 atoms): 39 s on one H100.", "r²SCAN relaxation, 5 runs (150 to 151 atoms): 260 to 436 s each on 16 vCPUs (AMD EPYC)."]}